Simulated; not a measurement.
{"series": "Adsorption of the methylchlorosilanes on TiN(111), with a full layer of O in the places of the next N", "what_changes": "the number of Cl", "about": "These values are gathered from the members' own records, and the series may have further members that aren't given here. A pair of members is compared in the methods that have both. The methods disagree on it if two put it in opposite orders, each by more than any stated margin, and it's otherwise too close to tell if one is within that margin. Signs are counted likewise. A percentage is null where the mean size is within the margin. Agreement between methods doesn't show that they're right.", "quantities": [{"quantity": "adsorption energy, in eV", "methods_and_checks": ["Plane-wave PAW DFT, with one adsorbate in a periodic slab's cell. A learned potential proposed the poses, r²SCAN+rVV10 relaxed the best, and the other functionals took its lowest structure, which they relaxed again on metals and left as it was elsewhere, so another form may be lower in them. Each value is for the lowest structure found in which the adsorbate stays whole, counted from the clean slab and the free adsorbate, and is negative for binding. A member that reacted in every start, or in effect in its lowest structure, is missing. Reactions weren't searched for and no barrier was calculated, so a member with no remark on a lower product may be only metastable too. Members can also differ in their cell, as each one's coverage shows, and unlike surfaces in their slab's thickness and in how fully they're ended."], "members": [{"member": "SiMe4", "note": "1.1 per nm²; no bond to the surface; its class is unchecked against measurements", "r²SCAN+rVV10": -0.37, "rev-vdW-DF2": -0.32, "vdW-DF2": -0.36}, {"member": "SiMe3Cl", "note": "1.1 per nm²; no bond to the surface; its class is unchecked against measurements", "r²SCAN+rVV10": -0.4, "rev-vdW-DF2": -0.35, "vdW-DF2": -0.39}, {"member": "SiCl4", "note": "1.1 per nm²; no bond to the surface; its class is unchecked against measurements", "r²SCAN+rVV10": -0.43, "rev-vdW-DF2": -0.36, "vdW-DF2": -0.4}], "agreement": {"margin": 0.05, "all methods": {"on_each_member's_sign": {"agree": 3, "disagree": 0}, "on_each_pair's_order": {"agree": 0, "disagree": 0, "too_close_to_tell": 3}}, "rev-vdW-DF2 against r²SCAN+rVV10": {"on_each_member's_sign": {"agree": 3, "disagree": 0}, "on_each_pair's_order": {"agree": 0, "disagree": 0, "too_close_to_tell": 3}, "mean_difference": 0.0567, "mean_absolute_difference_as_percent_of_the_mean_size": 14.2, "mean_absolute_difference_in_changes_between_members_as_percent_of_their_mean_size": null}, "vdW-DF2 against r²SCAN+rVV10": {"on_each_member's_sign": {"agree": 3, "disagree": 0}, "on_each_pair's_order": {"agree": 0, "disagree": 0, "too_close_to_tell": 3}, "mean_difference": 0.0167, "mean_absolute_difference_as_percent_of_the_mean_size": 4.2, "mean_absolute_difference_in_changes_between_members_as_percent_of_their_mean_size": null}}}]}